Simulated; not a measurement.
{"formula": "La4Au9Al13", "space_group": "P-6m2", "property": "plasma frequency and Fermi velocity", "method": {"name": "r²SCAN", "program": "The DFT code and BoltzTraP2 26.3.1", "known_error": "In our tests on 28 metals, its plasma frequencies missed the measured ones by 13% in the median and were mostly too high, most of all in the magnets Fe and FeSn, at 1.7 and 2.6 times the measured."}, "notes": ["BoltzTraP2 interpolated the bands from 256 irreducible k-points. The sums over the Fermi surface are at 300 K, without spin–orbit coupling. The plasma frequency is Drude's, unscreened. All electrons are taken to have one mean free path λ, which isn't calculated. Correlations that make electrons heavier are left out."], "structure": {"cell": {"a": 11.726, "c": 4.287}, "sites": [["La", "1a", 0, 0, 0], ["La", "3k", 0.4627, 0.5373, 0.5], ["Au", "3j", 0.2077, 0.7923, 0], ["Au", "3j", 0.5816, 0.4184, 0], ["Au", "3k", 0.8753, 0.1247, 0.5], ["Al", "1c", "1/3", "2/3", 0], ["Al", "3k", 0.1346, 0.8654, 0.5], ["Al", "3k", 0.7486, 0.2514, 0.5], ["Al", "6l", 0.3232, 0.0432, 0]], "relaxed_in": "r²SCAN", "starting_structure": "a guess, made by putting other elements into another crystal's structure, and relaxing or resizing it with learned potentials"}, "values": {"plasma_frequency_eV": 3.62, "rms_fermi_velocity_1e5_m_per_s": 5.22, "resistivity_times_mean_free_path_1e-16_ohm_m2": 20.9, "lowest_plasma_frequency_eV": 2.65, "highest_plasma_frequency_eV": 5.03, "resistivity_times_mean_free_path_along_best_axis_1e-16_ohm_m2": 10.9, "resistivity_times_mean_free_path_along_worst_axis_1e-16_ohm_m2": 38.2}, "ground_state": {"method": "r²SCAN", "program": "dft", "energy_above_hull_meV_per_atom": 0, "magnetic_order": "none"}, "notes_on_the_results": {"notes": ["The plasma frequency is 2.65 eV in the ab plane and 5.03 along c, with a root mean square of 3.62. On their own k-mesh, these sums have 0.36 states per eV and atom at the Fermi level.", "The resistivity times λ is 38.2 × 10⁻¹⁶ Ω m² in the ab plane and 10.9 along c, with a harmonic mean of 20.9."]}, "run_times": {"this_property": ["r²SCAN single point with band energies, 7 runs (26 atoms, 144 k-points): from 14 s (bands at 24 k-points) to 2.9 min (bands at 320 k-points) on 16 vCPUs (AMD EPYC), summing to 11 min.", "BoltzTraP2, band interpolation and Boltzmann transport, 4 runs (26 atoms): from 4 s (12 bands, 24 irreducible k-points) to 5 s (12 bands, 256 irreducible k-points) on 4 vCPUs (AMD EPYC), summing to 18 s.", "Together these used 3.0 vCPU-hours."]}}